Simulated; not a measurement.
{"reaction": "W(CO)5 + PH3 → WH(PH2)(CO)5", "what": "Oxidative addition in the gas: the metal inserts into the P–H bond of PH3.", "about": "One reaction of two uncharged molecules in the gas. The first is a precursor for atomic layer or chemical vapour deposition, a fragment of one or the product of its earlier exchanges, and the other a co-reactant, etchant, by-product or radical that it may meet. Such reactions run where doses overlap, and are only analogues of those on a surface. The reaction was listed by rule, so the same pair may react faster in another way, and its molecules may never have been made. Each is taken as a monomer, though some, such as BH3 and many of Al's, dimerise. Formulas show which atoms are joined, and no multiple bonds.", "method": {"program": "PySCF 2.15.1, in Gaussian basis sets with density fitting. Elements beyond Kr have scalar-relativistic core potentials, and lighter ones no relativity.", "search": "The learned potential OrbMol-v2 searched each molecule's shapes, conformers and spins. It sought the path from random guesses with the bonds half made, and by drawing the free molecules together, and followed each saddle down on both sides. Isomers of one complex are taken to interconvert freely.", "structures": "The lowest few forms of each molecule and the lowest path's saddles were relaxed in ωB97X-D3(BJ), in def2-TZVP with def2-SVP on C and H. So were that path's intermediates, and the reactants' complex and the deepest one where the potential binds them by over 34 kJ/mol, in one whole spin. That functional also gave the harmonic vibrations (by finite differences), the dipoles, the Mayer bond orders and the Hirshfeld charges, whose free atoms are spherical, spin-restricted Hartree–Fock ones. A structure that is marked as repeated is ωB97X-V's instead, as are its vibrations.", "energies": "Single points on those structures in def2-TZVPD, with no counterpoise correction. ωB97M-V is the main method, and each molecule has the spin that is lowest in it. Open shells are unrestricted, and so is a singlet saddle, pair's complex or molecule with a partly filled d shell, where ωB97X-D3(BJ) finds that lower. Those states were tested for stability only in that functional, from which the others start. The d⁰ molecules of Cr, Ru and Os were tested too, unless a doubt says otherwise, but are taken as open shells only where all four functionals prefer that by 8 kJ/mol or more, since exact exchange favours it. Other singlet molecules are restricted and untested. r²SCAN has no exact exchange, and usually puts barriers too low. Spin–orbit coupling is left out, but for the levels of free O, OH and halogen atoms, which are from separate first-order PBE0 runs in our DFT code.", "CCSD(T)": "On restricted Hartree–Fock orbitals with a frozen core, in def2-TZVPP, plus MP2's change on going to def2-QZVPP. It isn't extrapolated to a complete basis. Transition metals' outer s and p shells, and the d shells of Ga to Br and In to I, are correlated in these valence bases with no counterpoise correction, which overbinds their saddles and complexes (by up to 26 kJ/mol, or 39%, in a few tests in MP2).", "thermal_terms": "Ideal gases at 1 bar, of rigid rotors with unscaled harmonic vibrations, each in one conformer. The entropy of modes under about 100 cm⁻¹ is damped by Grimme's formula. All the methods share these terms."}, "known_errors": ["Against measurements on small molecules, ωB97M-V missed three of our five marks. Its reaction enthalpies are off by 7 kJ/mol on average (8%) in 27 cases with no transition metal, which passed, and by 20 (24%) in 14 with one, which missed. Its 16 rates of abstraction are off threefold on average, which passed. Its 12 other rates are off twentyfold, and their changes between like cases by 106%, which missed. The worst are its only two of transition metals: Ti(NMe2)4 with NH3 is ten million times too slow, for no known reason, and Fe(CO)4 with H2, which changes spin, 20,000 times too fast. Its 20 activation energies are off by 7 kJ/mol (42%), which missed. In that order CCSD(T), which lacks that Ti case, is off by 6%, 16%, elevenfold, eightfold and 21%. Four more cases have no calculated rate. Nearly all the rates are of silanes and germanes, and none is of Mo, W, Ru, Rh or Ir, nor of an exchange between centres, a silylation, an addition to an oxo or a transfer of O.", "In 47 random cases with a rate, most of them small, a separate search from other random starts gave one over ten times higher in 1 (2%), by 300,000 times, and over ten times lower in 2.", "DFT refines only the potential's lowest saddle for a stage, unless that fails. "], "molecules": {"W(CO)5": {"spin": "singlet", "charges_e": ["W +0.13"], "dipole_D": 3.02, "symmetry_number": 4}, "PH3": {"spin": "singlet", "reacting_bonds": ["P–H 1.42 Å, order 0.98"], "charges_e": ["P +0.02"], "dipole_D": 0.72, "symmetry_number": 3}, "WH(PH2)(CO)5": {"spin": "singlet", "reacting_bonds": ["W–P 2.59 Å, order 0.85", "W–H 1.74 Å, order 0.69"], "charges_e": ["W +0.04"], "dipole_D": 1.26, "symmetry_number": 1}}, "the_parted_bond_in_the_product": "P–H 4.09 Å, order 0.03", "reaction_enthalpy_at_298_K_kJ_mol": {"ωB97M-V": -60.5, "PW6B95-D3(BJ)": -37.3, "PBE0-D3(BJ)": -45.7, "r²SCAN-D4": -33.6, "CCSD(T)": -52.4, "range": "26.9 kJ/mol, 59% of their mean size", "signs": "agree"}, "of_which_zero_point_kJ_mol": 3.0, "reaction_entropy_at_298_K_J_mol_K": -134.3, "ωB97M-V_reaction_free_energy_at_1_bar_kJ_mol": {"100 °C": -10.2, "200 °C": 3.4, "300 °C": 16.6, "400 °C": 29.7}, "paths": [{"whole_spin": "singlet", "tries": 128, "path": "The lowest found, which DFT didn't confirm whole, so it has no rate. A lower one may exist.", "stages": [{"repeated": "So it was repeated in ωB97X-V, which gave any structure and vibrations here.", "no_saddle_in_DFT": "On the potential the free reactants can fall together into an intermediate with both the old and the new bonds with no barrier. ωB97X-V single points at 19 places on that approach, from +3 to -72 kJ/mol over those molecules in their lowest spins (with the zero of the first run), rise by 6 kJ/mol, so there may be a barrier of up to about that, but a search from their top found no saddle of this reaction."}, {"no_saddle_in_DFT": "The potential has one between an intermediate with both the old and the new bonds and the product. DFT converged no saddle from it.", "electronic_energy_of_the_potentials_saddle_over_the_free_reactants_kJ_mol": {"ωB97M-V": -38.4, "PW6B95-D3(BJ)": -21.9, "PBE0-D3(BJ)": -26.8, "r²SCAN-D4": -16.7, "range": "21.7 kJ/mol, 84% of their mean size", "signs": "agree"}}], "lowest_complexes_found": [{"what": "the reactants' complex", "enthalpy_over_the_free_reactants_at_298_K_kJ_mol": {"ωB97M-V": -155.5, "PW6B95-D3(BJ)": -154.8, "PBE0-D3(BJ)": -164.5, "r²SCAN-D4": -154.0, "range": "10.5 kJ/mol, 7% of their mean size", "signs": "agree"}, "entropy_at_298_K_J_mol_K": -144.8, "parting": ["P–H 1.41 Å, order 0.94"], "forming": ["W–P 2.46 Å, order 0.80", "W–H 3.38 Å, order 0.00"], "charge_on_the_first_reactants_atoms_e": -0.2}, {"what": "an intermediate with both the old and the new bonds", "enthalpy_over_the_free_reactants_at_298_K_kJ_mol": {"ωB97M-V": -74.3, "PW6B95-D3(BJ)": -72.9, "PBE0-D3(BJ)": -78.3, "r²SCAN-D4": -73.1, "range": "5.4 kJ/mol, 7% of their mean size", "signs": "agree"}, "entropy_at_298_K_J_mol_K": -131.2, "parting": ["P–H 1.50 Å, order 0.69"], "forming": ["W–P 2.72 Å, order 0.41", "W–H 1.95 Å, order 0.24"], "charge_on_the_first_reactants_atoms_e": -0.08}]}], "doubts": ["Some of these results are doubtful; see the notes after them."], "notes_on_the_results": {"doubts": ["In ωB97X-D3(BJ) WH(PH2)(CO)5 has a singlet form at least 17 kJ/mol lower, in which a new H–P bond has formed, so it may not last.", "At 100 °C and 1 bar a complex's free energy in ωB97M-V is 90 kJ/mol under both the free reactants' and the products'. So once collisions have cooled it the pair can be held there."]}, "run_times": ["search over shapes, conformers and spins, with the learned potential OrbMol-v2, 3 runs (4 to 15 atoms): 14 to 113 s each on 4 vCPUs (AMD EPYC, Intel Xeon).", "ωB97X-D3(BJ) relaxations and vibrations, and single points in four functionals, in PySCF (11 atoms): 1,196 s on 8 vCPUs (AMD EPYC).", "ωB97X-D3(BJ) relaxations and vibrations, and single points in four functionals, in PySCF (4 atoms): 21 s on 4 vCPUs (AMD EPYC).", "ωB97X-D3(BJ) relaxations and vibrations, and single points in four functionals, in PySCF (15 atoms): 6,696 s on 16 vCPUs (Intel Xeon).", "search for a reaction's path, with the learned potential OrbMol-v2, 2 runs (15 atoms): 262 to 315 s each on 16 vCPUs (AMD EPYC, Intel Xeon).", "ωB97X-D3(BJ) single points along a path, and a saddle search from its top, in PySCF (15 atoms): 8,560 s on 16 vCPUs (Intel Xeon).", "ωB97X-V single points along a path, and a saddle search from its top, in PySCF (15 atoms): 9,388 s on 32 vCPUs (Intel Xeon).", "ωB97X-D3(BJ) saddle search and vibrations, and single points in four functionals, in PySCF (15 atoms): 10,954 s on 16 vCPUs (AMD EPYC).", "ωB97X-D3(BJ) relaxation of a complex, its vibrations, and single points in four functionals, in PySCF, 2 runs (15 atoms): 1,625 to 1,736 s each on 16 vCPUs (AMD EPYC).", "CCSD(T) in a triple-zeta basis, and MP2 in that and a quadruple-zeta one, in PySCF, 2 runs (11 to 15 atoms): 2,952 to 13,759 s each on 32 vCPUs (AMD EPYC, Intel Xeon).", "CCSD(T) in a triple-zeta basis, and MP2 in that and a quadruple-zeta one, in PySCF (4 atoms): 7 s on 4 vCPUs (AMD EPYC)."]}